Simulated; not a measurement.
{"material": "P6₃/mmc Zr₂InN(0001) on Imma MgB₇(001)", "family": "metals on semiconductors and insulators", "design": {"substrate": "MgB7", "film": "Zr2InN", "fit": 1}, "method": "One abrupt interface between two stoichiometric slabs in vacuum, at 0 K, with the film strained to the substrate. Indices are on the axes of each space group's standard setting. Each crystal was relaxed beforehand in r²SCAN+rVV10 in VASP. The learned potential PET-MAD ranked its faces and endings, and with D3 chose the arrangement, and but for magnetic metals and some other magnets set the film's thinning and inner displacements and each slab's far face, which DFT holds as they are. r²SCAN+rVV10 in our DFT code (PAW, 480 eV, dipole correction) relaxed up to 6 Å on each side of the interface, and the same atoms of each slab alone, for up to three pairs of endings. The values are those of the pair with the highest work of separation less the cost of its two cuts, which is the potential's less what the bare slabs gain in DFT. Band edges are those of the unstrained bulk crystals in HSE06, plus any spin–orbit shift from r²SCAN in VASP, lined up by the atoms' potentials in each slab's middle, and followed to the interface along any field there.", "check_against_measurements": {"summary": "The barriers were compared with published measurements on 249 pairs, whatever face was measured and with a pair's two barriers related by its measured gap, and were 0.45 eV off for electrons and 0.53 for holes (root mean square), with the largest misses on wide gaps. Their differences between two substrates under one metal beat predicting none, though for electrons only narrowly without the gaps of over 5 eV, but those between two metals on one substrate didn't: they were 0.44 eV off against 0.38, though 70% of those measured at 0.2 eV or more had the right sign. The works were compared with those of 62 pairs, mostly from liquid drops on ceramics or glass and then raised by 28% (the median by which the solid metals' calculated surface energies exceed their liquids' measured surface tensions), and were 0.76 J/m² too high on average, most of all on nitrides, SiC and diamond, and their differences were worse than predicting none (1.04 against 0.54 J/m²). The dipole is unchecked. Where two metals' barriers were calculated to differ by 0.65 eV or more, the measured difference was typically a third of that, so a ranking of metals is the calculation's, and may not hold in real contacts. The 25 electron barriers that were calculated at 0.6 eV or less, with 1.5 eV or more for holes, were 0.5 eV too low on average. About a fifth of the library was added after this comparison: most of its magnets, ordered alloys and semimetals, every crystal of over 24 atoms, and those with Pr, Nd or a noble gas. Eleven electron barriers with those metals, seven of them Cr's, were then 0.77 eV off, or 0.43 without Cr on BN, which was 2.2 eV too low. Three more were stopped unfinished.", "properties": {"electron barrier": {"bar": "missed, with an error in a change of substrate of 0.63 eV, against a bar of 0.40 and 1.31 for predicting no change", "least_change_taken_as_resolved": "0.65 eV"}, "hole barrier": {"bar": "missed, with an error in a change of substrate of 0.80 eV, against a bar of 0.40 and 1.71 for predicting no change", "least_change_taken_as_resolved": "0.8 eV"}}, "failed": {"a barrier's change between two metals on one substrate": "an error of 0.44 eV, against a bar of 0.40 and 0.38 for predicting no change", "work of separation": "an error in a change of 1.04 J/m², against a bar of 0.45 and 0.54 for predicting no change"}}, "known_limit": "Against measurements of liquid metals on crystals with a gap, this method's works of separation did worse than predicting no change. They are those of ideal, clean faces, and can be many times the measured ones, above all on diamond, SiC and nitrides. Our DFT code often warns that a k-mesh, which is shifted off Γ, lacks the crystal's symmetry. For 107 bulk crystals with that warning, the HSE06 gaps were within 0.1 eV of VASP's. Its effect on the slabs is untested.", "warnings": ["Only those faces of MgB₇ that have small cells were tried, so it may have one of lower energy.", "Nothing tests how far the two crystals would react in time, or whether this interface could be grown. Other faces, endings or oxygen contents can give very different values."], "caution": "Some of these results are doubtful; see the notes after them.", "substrate": {"formula": "MgB7", "space_group": "Imma", "lattice_lengths_A": [5.954, 10.416, 8.092], "face": "(001)", "cells_in_the_ending": 1, "outer_planes_before_relaxing": "Mg, B₆ at 0.7 Å, MgB₂ at 1.0 Å, B₆ at 1.7 Å (the cut goes through a plane of Mg₂, and leaves it partly filled, with Mg)", "on_the_relaxed_bare_face": "each element's outermost atom lies at a depth of 0.0 Å for Mg and 0.8 Å for B", "hse06_gap_eV": 2.15, "r2scan_rvv10_gap_without_spin_orbit_coupling_eV": 1.67, "spin_orbit_coupling_included": false, "bare_ionisation_energy_eV": 5.49, "bare_electron_affinity_eV": 3.34}, "film": {"formula": "Zr2InN", "space_group": "P6_3/mmc", "lattice_lengths_A": [3.285, 3.285, 14.876], "face": "(0001)", "cells_in_the_ending": 1, "outer_planes_before_relaxing": "Zr, N at 1.3 Å, Zr at 2.5 Å", "on_the_relaxed_bare_face": "each element's outermost atom lies at a depth of 0.0 Å for Zr, 1.2 Å for N and 4.9 Å for In", "note": "The lattice lengths are the unstrained crystal's, and the bare levels the strained film's.", "bare_work_function_eV": 4.6}, "fit": "13 cells of Zr₂InN(0001) on 2 of MgB₇(001), with [2-750] along [100], in 124.0 Å² and 360 atoms; the film is strained by +1.5% and +0.5% in the plane and −0.9% along its normal", "values": {"electron_barrier_eV": 0.62, "hole_barrier_eV": 1.53, "work_of_separation_J_per_m2": 3.52, "shortest_distance_across_A": 2.3, "interface_dipole_eV": 0.65}, "standard_errors": {}, "definitions": {"electron_barrier_eV": "The substrate's conduction edge less the Fermi level.", "hole_barrier_eV": "The Fermi level less the substrate's valence edge.", "work_of_separation_J_per_m2": "The energy to part the interface into two relaxed slabs, with the film still strained.", "shortest_distance_across_A": "The shortest distance between an atom of the substrate and one of the film.", "interface_dipole_eV": "How far joining raises the film's levels against the substrate's, from where a common vacuum level puts them."}, "search": ["the learned potential PET-MAD, with D3's dispersion, relaxed 32 placings of 2 pairs of endings, and has a work of separation of 3.77 J/m² for this one", "MgB₇ ends, before relaxing and in one cell of its face, in Mg, B₆ at 0.7 Å, MgB₂ at 1.0 Å, B₆ at 1.7 Å (the cut goes through a plane of Mg₂, and leaves it partly filled, with Mg)", "Zr₂InN ends, before relaxing and in one cell of its face, in Zr, N at 1.3 Å, Zr at 2.5 Å"], "other_endings": ["in the same DFT with Zr₂InN ending in In, Zr at 2.5 Å, which ranks 1.15 J/m² behind: electron barrier 0.67 eV, hole barrier 1.48 eV, dipole +0.04 eV and work of separation 2.37 J/m², with a bare work function of 4.05 eV for Zr₂InN and In–B nearest across (its joined cell's furthest atom, of In, moved 0.76 Å; less sure, for states deep in a bare slab's gap)"], "bonding": "shortest distance across 2.30 Å (Zr–B, the film's atom first); contacts within 1.17 times their covalent radii and 0.7 Å of both atoms' shortest: Zr–B 27.4 per nm² at 2.30–3.01 Å, Zr–Mg 6.4 per nm² at 2.46–3.26 Å", "structure": {"cell_A": [[-11.909, 0.0, 0.0], [-5.954, -10.416, 0.0], [0.0, 0.0, 43.2]], "symbols": "Mg B B B B B B Mg B B B B B B B B B B B B B B B B Mg B B B B B B Mg Mg B B B B B B Mg B B B B B B B B B B B B B B B B Mg B B B B B B Mg Mg B B B B B B Mg B B B B B B B B B B B B B B B B Mg B B B B B B Mg Mg B B B B B B Mg B B B B B B B B B B B B B B B B Mg B B B B B B Mg Mg B B B B B B Mg B B B B B B B B B B B B B B B B Mg B B B B B B Mg Mg B B B B B B Mg B B B B B B B B B B B B B B B B Mg B B B B B B Mg Mg B B B B B B Mg B B B B B B B B B B B B B B B B Mg B B B B B B Mg Mg B B B B B B Mg B B B B B B B B B B B B B B B B Mg B B B B B B Mg In Zr N Zr In Zr N Zr In Zr N Zr In Zr N Zr In Zr N Zr In Zr N Zr In Zr N Zr In Zr N Zr In Zr N Zr In Zr N Zr In Zr N Zr In Zr N Zr In Zr N Zr In Zr N Zr In Zr N Zr In Zr N Zr In Zr N Zr In Zr N Zr In Zr N Zr In Zr N Zr In Zr N Zr In Zr N Zr In Zr N Zr In Zr N Zr In Zr N Zr In Zr N Zr", "substrate_atoms": 256, "positions_from_the_learned_potential_A": [[-7.69, -7.81, 6.7], [-8.93, -9.62, 7.31], [-8.94, -6.0, 7.3], [-9.78, -0.63, 7.47], [-8.1, -4.56, 7.47], [-8.1, -0.65, 7.47], [-9.78, -4.58, 7.47], [-5.89, -2.63, 7.56], [-11.89, -6.98, 7.93], [-5.94, -8.64, 7.93], [-7.4, -9.6, 8.24], [-10.45, -6.06, 8.22], [-10.45, -9.56, 8.22], [-7.41, -6.03, 8.24], [-8.94, -1.75, 8.54], [-8.94, -3.46, 8.54], [-8.94, -8.67, 8.83], [-8.94, -6.96, 8.83], [-10.45, -0.8, 9.05], [-7.42, -4.39, 9.06], [-7.42, -0.82, 9.06], [-10.45, -4.41, 9.06], [-11.91, -3.69, 9.63], [-11.91, -1.53, 9.62], [-5.9, -7.81, 10.08], [-8.0, -9.74, 9.96], [-9.86, -5.89, 9.96], [-9.86, -9.74, 9.96], [-8.01, -5.89, 9.97], [-8.93, -0.83, 10.11], [-8.93, -4.38, 10.11], [-10.41, -2.6, 10.71], [-7.45, -2.6, 10.72], [-11.91, -4.34, 11.3], [-11.91, -0.86, 11.29], [-6.89, -5.87, 11.39], [-10.97, -9.76, 11.4], [-10.97, -5.87, 11.4], [-6.9, -9.75, 11.39], [-8.93, -7.81, 11.62], [-8.93, -1.48, 11.78], [-8.93, -3.73, 11.78], [-10.44, -4.39, 12.36], [-7.43, -0.81, 12.36], [-7.43, -4.39, 12.36], [-10.44, -0.81, 12.36], [-11.91, -6.94, 12.52], [-11.91, -8.68, 12.52], [-11.91, -3.48, 12.92], [-11.91, -1.73, 12.92], [-7.43, -6.02, 13.08], [-10.44, -9.6, 13.08], [-10.44, -6.02, 13.08], [-7.43, -9.6, 13.08], [-8.93, -8.94, 13.65], [-8.93, -6.68, 13.65], [-8.93, -2.6, 13.81], [-10.98, -4.54, 14.04], [-6.88, -0.67, 14.04], [-6.88, -4.54, 14.04], [-10.98, -0.67, 14.04], [-11.91, -6.07, 14.14], [-5.95, -9.56, 14.14], [-7.44, -7.81, 14.74], [-10.42, -7.81, 14.74], [-8.93, -9.56, 15.34], [-8.93, -6.07, 15.34], [-9.86, -0.67, 15.44], [-8.0, -4.54, 15.44], [-8.0, -0.67, 15.44], [-9.86, -4.54, 15.44], [-5.95, -2.6, 15.67], [-11.91, -6.68, 15.83], [-11.91, -8.94, 15.83], [-7.46, -9.6, 16.4], [-10.4, -6.02, 16.4], [-10.4, -9.6, 16.4], [-7.46, -6.02, 16.4], [-8.93, -1.73, 16.57], [-8.93, -3.48, 16.57], [-8.93, -8.68, 16.96], [-8.93, -6.94, 16.96], [-10.4, -0.81, 17.13], [-7.46, -4.39, 17.13], [-7.46, -0.81, 17.13], [-10.4, -4.39, 17.13], [-11.91, -3.73, 17.7], [-11.91, -1.48, 17.7], [-11.81, -7.83, 17.87], [-8.01, -9.74, 18.1], [-9.85, -5.88, 18.1], [-9.87, -9.75, 18.09], [-8.0, -5.87, 18.09], [-8.94, -0.85, 18.17], [-8.94, -4.35, 18.18], [-10.44, -2.6, 18.79], [-7.47, -2.6, 18.74], [-11.88, -4.38, 19.38], [-11.92, -0.83, 19.39], [-6.9, -5.86, 19.53], [-11.0, -9.78, 19.48], [-10.93, -5.89, 19.56], [-6.91, -9.72, 19.54], [-8.85, -7.68, 19.62], [-8.95, -1.48, 19.82], [-8.94, -3.71, 19.86], [-10.41, -4.39, 20.51], [-7.46, -0.8, 20.38], [-7.45, -4.38, 20.43], [-10.44, -0.81, 20.45], [-5.98, -6.88, 20.62], [-11.94, -8.72, 20.59], [-11.89, -3.46, 20.95], [-11.91, -1.74, 20.97], [-7.42, -5.98, 21.36], [-10.4, -9.69, 21.16], [-10.4, -5.96, 21.38], [-7.45, -9.59, 21.3], [-8.91, -8.78, 21.63], [-8.83, -6.92, 21.91], [-8.71, -2.46, 21.75], [-11.04, -4.49, 22.24], [-6.89, -0.7, 22.11], [-6.85, -4.43, 22.07], [-10.97, -0.68, 22.12], [-11.97, -6.01, 22.33], [-5.97, -9.58, 22.35], [-10.76, -7.93, 22.29], [-13.64, -7.81, 6.7], [-14.89, -9.62, 7.31], [-14.89, -6.0, 7.3], [-3.82, -0.63, 7.47], [-14.05, -4.56, 7.47], [-2.14, -0.65, 7.47], [-3.83, -4.58, 7.47], [-11.84, -2.63, 7.56], [-5.94, -6.98, 7.93], [-11.89, -8.64, 7.93], [-13.36, -9.6, 8.24], [-4.5, -6.06, 8.22], [-16.41, -9.56, 8.22], [-13.36, -6.03, 8.24], [-2.98, -1.75, 8.54], [-2.99, -3.46, 8.54], [-14.89, -8.67, 8.83], [-14.89, -6.96, 8.83], [-4.49, -0.8, 9.05], [-13.38, -4.39, 9.06], [-1.47, -0.82, 9.06], [-4.49, -4.41, 9.06], [-5.96, -3.69, 9.63], [-5.96, -1.53, 9.62], [-11.86, -7.81, 10.08], [-13.96, -9.74, 9.96], [-3.91, -5.89, 9.96], [-15.82, -9.74, 9.96], [-13.96, -5.89, 9.97], [-2.98, -0.83, 10.11], [-2.98, -4.38, 10.11], [-4.46, -2.6, 10.71], [-1.5, -2.6, 10.72], [-5.95, -4.34, 11.3], [-5.95, -0.86, 11.29], [-12.85, -5.87, 11.39], [-16.92, -9.76, 11.4], [-5.01, -5.87, 11.4], [-12.85, -9.75, 11.39], [-14.89, -7.81, 11.62], [-2.98, -1.48, 11.78], [-2.98, -3.73, 11.78], [-4.48, -4.39, 12.36], [-1.47, -0.81, 12.36], [-13.38, -4.39, 12.36], [-4.48, -0.81, 12.36], [-5.95, -6.94, 12.52], [-5.95, -8.68, 12.52], [-5.95, -3.48, 12.92], [-5.95, -1.73, 12.92], [-13.38, -6.02, 13.08], [-16.39, -9.6, 13.08], [-4.48, -6.02, 13.08], [-13.38, -9.6, 13.08], [-14.89, -8.94, 13.65], [-14.89, -6.68, 13.65], [-2.98, -2.6, 13.81], [-5.03, -4.54, 14.04], [-0.93, -0.67, 14.04], [-12.84, -4.54, 14.04], [-5.03, -0.67, 14.04], [-5.95, -6.07, 14.14], [-11.91, -9.56, 14.14], [-13.4, -7.81, 14.74], [-16.37, -7.81, 14.74], [-14.89, -9.56, 15.34], [-14.89, -6.07, 15.34], [-3.9, -0.67, 15.44], [-13.96, -4.54, 15.44], [-2.05, -0.67, 15.44], [-3.9, -4.54, 15.44], [-11.91, -2.6, 15.67], [-5.95, -6.68, 15.83], [-5.95, -8.94, 15.83], [-13.42, -9.6, 16.4], [-4.45, -6.02, 16.4], [-16.36, -9.6, 16.4], [-13.42, -6.02, 16.4], [-2.98, -1.73, 16.57], [-2.98, -3.48, 16.57], [-14.89, -8.68, 16.96], [-14.89, -6.94, 16.96], [-4.45, -0.81, 17.13], [-13.42, -4.39, 17.13], [-1.51, -0.81, 17.13], [-4.45, -4.39, 17.13], [-5.95, -3.73, 17.7], [-5.95, -1.48, 17.7], [-5.9, -7.85, 17.88], [-13.96, -9.74, 18.07], [-3.91, -5.88, 18.09], [-15.83, -9.74, 18.09], [-13.94, -5.89, 18.08], [-2.97, -0.85, 18.2], [-2.97, -4.35, 18.16], [-4.45, -2.58, 18.74], [-13.38, -2.58, 18.78], [-5.97, -4.34, 19.35], [-5.98, -0.86, 19.36], [-12.8, -5.92, 19.49], [-16.93, -9.73, 19.53], [-5.02, -5.84, 19.49], [-12.88, -9.75, 19.48], [-14.79, -7.82, 19.56], [-2.98, -1.52, 19.9], [-2.97, -3.72, 19.77], [-4.47, -4.33, 20.37], [-1.49, -0.81, 20.49], [-13.37, -4.43, 20.38], [-4.49, -0.85, 20.46], [-11.9, -6.95, 20.61], [-5.98, -8.67, 20.64], [-5.99, -3.42, 20.92], [-5.99, -1.72, 20.96], [-13.37, -6.06, 21.23], [-16.36, -9.63, 21.24], [-4.38, -5.85, 21.23], [-13.47, -9.63, 21.23], [-14.84, -8.71, 21.74], [-14.81, -6.83, 21.69], [-2.8, -3.05, 21.8], [-5.05, -4.35, 22.03], [-0.93, -0.66, 22.16], [-12.84, -4.54, 21.99], [-5.09, -0.73, 22.15], [-5.86, -5.87, 22.2], [-12.0, -9.61, 22.13], [-4.76, -7.71, 22.2], [-12.26, -6.06, 36.5], [-12.7, -4.2, 34.02], [-10.87, -4.74, 32.81], [-12.25, -6.07, 31.56], [-12.7, -4.2, 29.11], [-12.28, -6.12, 26.66], [-10.89, -4.71, 25.57], [-12.69, -4.19, 24.25], [-13.17, -9.27, 36.5], [-13.62, -7.41, 34.02], [-11.79, -7.94, 32.81], [-13.16, -9.28, 31.56], [-13.62, -7.41, 29.11], [-13.18, -9.26, 26.63], [-11.77, -7.91, 25.42], [-13.61, -7.46, 23.9], [-8.14, -2.06, 36.5], [-8.58, -0.2, 34.02], [-6.75, -0.73, 32.81], [-8.12, -2.07, 31.56], [-8.58, -0.2, 29.11], [-8.06, -2.04, 26.62], [-6.78, -0.75, 25.36], [-8.62, -0.22, 23.98], [-15.46, -6.86, 36.5], [-4.0, -5.0, 34.02], [-14.08, -5.54, 32.81], [-15.45, -6.87, 31.56], [-4.0, -5.01, 29.11], [-15.4, -6.84, 26.66], [-14.06, -5.57, 25.33], [-4.05, -5.16, 24.04], [-16.38, -10.07, 36.5], [-4.91, -8.21, 34.02], [-14.99, -8.74, 32.81], [-16.37, -10.08, 31.56], [-4.91, -8.21, 29.11], [-16.31, -10.14, 26.73], [-14.94, -8.76, 25.46], [-4.96, -8.33, 24.58], [-11.34, -2.86, 36.5], [-11.78, -1.0, 34.02], [-9.95, -1.53, 32.81], [-11.33, -2.87, 31.56], [-11.78, -1.0, 29.11], [-11.36, -2.87, 26.72], [-9.92, -1.54, 25.46], [-11.81, -0.94, 24.33], [-6.76, -7.67, 36.5], [-7.2, -5.81, 34.02], [-5.37, -6.34, 32.81], [-6.75, -7.68, 31.56], [-7.2, -5.81, 29.11], [-6.8, -7.65, 26.71], [-5.4, -6.34, 25.5], [-7.26, -5.83, 24.12], [-1.72, -0.45, 36.5], [-8.12, -9.01, 34.02], [-6.29, -9.55, 32.81], [-1.71, -0.46, 31.56], [-8.12, -9.01, 29.11], [-1.75, -0.45, 26.72], [-6.36, -9.58, 25.61], [-8.04, -8.96, 23.94], [-2.64, -3.66, 36.5], [-3.08, -1.8, 34.02], [-13.16, -2.33, 32.81], [-2.63, -3.67, 31.56], [-3.08, -1.8, 29.11], [-2.68, -3.68, 26.63], [-13.21, -2.31, 25.46], [-3.1, -1.71, 24.27], [-9.97, -8.47, 36.5], [-10.41, -6.61, 34.02], [-8.58, -7.14, 32.81], [-9.96, -8.48, 31.56], [-10.41, -6.61, 29.11], [-9.94, -8.47, 26.65], [-8.58, -7.15, 25.46], [-10.36, -6.38, 24.26], [-4.93, -1.26, 36.5], [-11.33, -9.81, 34.02], [-9.5, -10.35, 32.81], [-4.92, -1.27, 31.56], [-11.33, -9.81, 29.11], [-4.95, -1.3, 26.66], [-9.44, -10.28, 25.42], [-11.33, -9.89, 24.33], [-5.85, -4.46, 36.5], [-6.29, -2.6, 34.02], [-4.46, -3.14, 32.81], [-5.83, -4.47, 31.56], [-6.29, -2.6, 29.11], [-5.82, -4.44, 26.58], [-4.46, -3.14, 25.31], [-6.26, -2.64, 23.81], [-9.05, -5.26, 36.5], [-9.49, -3.4, 34.02], [-7.66, -3.94, 32.81], [-9.04, -5.27, 31.56], [-9.49, -3.4, 29.11], [-9.01, -5.25, 26.71], [-7.65, -3.91, 25.38], [-9.54, -3.4, 24.32]], "relaxed_positions_A": [[-7.69, -7.81, 6.7], [-8.93, -9.62, 7.31], [-8.94, -6.0, 7.3], [-9.78, -0.63, 7.47], [-8.1, -4.56, 7.47], [-8.1, -0.65, 7.47], [-9.78, -4.58, 7.47], [-5.89, -2.63, 7.56], [-11.89, -6.98, 7.93], [-5.94, -8.64, 7.93], [-7.4, -9.6, 8.24], [-10.45, -6.06, 8.22], [-10.45, -9.56, 8.22], [-7.41, -6.03, 8.24], [-8.94, -1.75, 8.54], [-8.94, -3.46, 8.54], [-8.94, -8.67, 8.83], [-8.94, -6.96, 8.83], [-10.45, -0.8, 9.05], [-7.42, -4.39, 9.06], [-7.42, -0.82, 9.06], [-10.45, -4.41, 9.06], [-11.91, -3.69, 9.63], [-11.91, -1.53, 9.62], [-5.9, -7.81, 10.08], [-8.0, -9.74, 9.96], [-9.86, -5.89, 9.96], [-9.86, -9.74, 9.96], [-8.01, -5.89, 9.97], [-8.93, -0.83, 10.11], [-8.93, -4.38, 10.11], [-10.41, -2.6, 10.71], [-7.45, -2.6, 10.72], [-11.91, -4.34, 11.3], [-11.91, -0.86, 11.29], [-6.89, -5.87, 11.39], [-10.97, -9.76, 11.4], [-10.97, -5.87, 11.4], [-6.9, -9.75, 11.39], [-8.93, -7.81, 11.62], [-8.93, -1.48, 11.78], [-8.93, -3.73, 11.78], [-10.44, -4.39, 12.36], [-7.43, -0.81, 12.36], [-7.43, -4.39, 12.36], [-10.44, -0.81, 12.36], [-11.91, -6.94, 12.52], [-11.91, -8.68, 12.52], [-11.91, -3.48, 12.92], [-11.91, -1.73, 12.92], [-7.43, -6.02, 13.08], [-10.44, -9.6, 13.08], [-10.44, -6.02, 13.08], [-7.43, -9.6, 13.08], [-8.93, -8.94, 13.65], [-8.93, -6.68, 13.65], [-8.93, -2.6, 13.81], [-10.98, -4.54, 14.04], [-6.88, -0.67, 14.04], [-6.88, -4.54, 14.04], [-10.98, -0.67, 14.04], [-11.91, -6.07, 14.14], [-5.95, -9.56, 14.14], [-7.44, -7.81, 14.74], [-10.42, -7.81, 14.74], [-8.93, -9.56, 15.34], [-8.93, -6.07, 15.34], [-9.86, -0.67, 15.44], [-8.0, -4.54, 15.44], [-8.0, -0.67, 15.44], [-9.86, -4.54, 15.44], [-5.95, -2.6, 15.67], [-11.91, -6.68, 15.83], [-11.91, -8.94, 15.83], [-7.46, -9.6, 16.4], [-10.4, -6.02, 16.4], [-10.4, -9.6, 16.4], [-7.46, -6.02, 16.4], [-8.93, -1.73, 16.57], [-8.93, -3.48, 16.57], [-8.93, -8.68, 16.96], [-8.93, -6.94, 16.96], [-10.4, -0.81, 17.13], [-7.46, -4.39, 17.13], [-7.46, -0.81, 17.13], [-10.4, -4.39, 17.13], [-11.91, -3.73, 17.7], [-11.91, -1.48, 17.7], [-11.76, -7.81, 17.86], [-8.0, -9.74, 18.09], [-9.85, -5.87, 18.11], [-9.86, -9.75, 18.08], [-8.0, -5.87, 18.09], [-8.94, -0.86, 18.18], [-8.93, -4.35, 18.19], [-10.44, -2.61, 18.82], [-7.44, -2.61, 18.8], [-11.89, -4.37, 19.38], [-11.91, -0.82, 19.4], [-6.89, -5.88, 19.56], [-10.97, -9.76, 19.49], [-10.94, -5.88, 19.56], [-6.87, -9.71, 19.54], [-8.76, -7.75, 19.59], [-8.94, -1.45, 19.83], [-8.93, -3.75, 19.87], [-10.41, -4.38, 20.52], [-7.44, -0.79, 20.42], [-7.44, -4.4, 20.47], [-10.43, -0.82, 20.46], [-5.95, -6.91, 20.68], [-11.92, -8.7, 20.59], [-11.92, -3.47, 20.94], [-11.92, -1.72, 20.98], [-7.43, -6.0, 21.37], [-10.36, -9.65, 21.16], [-10.4, -5.96, 21.37], [-7.45, -9.55, 21.27], [-8.89, -8.73, 21.63], [-8.86, -6.89, 21.87], [-8.7, -2.52, 21.77], [-11.07, -4.46, 22.23], [-6.88, -0.67, 22.13], [-6.81, -4.45, 22.13], [-10.98, -0.7, 22.14], [-12.01, -6.0, 22.33], [-5.95, -9.58, 22.36], [-10.75, -7.92, 22.36], [-13.64, -7.81, 6.7], [-14.89, -9.62, 7.31], [-14.89, -6.0, 7.3], [-3.82, -0.63, 7.47], [-14.05, -4.56, 7.47], [-2.14, -0.65, 7.47], [-3.83, -4.58, 7.47], [-11.84, -2.63, 7.56], [-5.94, -6.98, 7.93], [-11.89, -8.64, 7.93], [-13.36, -9.6, 8.24], [-4.5, -6.06, 8.22], [-16.41, -9.56, 8.22], [-13.36, -6.03, 8.24], [-2.98, -1.75, 8.54], [-2.99, -3.46, 8.54], [-14.89, -8.67, 8.83], [-14.89, -6.96, 8.83], [-4.49, -0.8, 9.05], [-13.38, -4.39, 9.06], [-1.47, -0.82, 9.06], [-4.49, -4.41, 9.06], [-5.96, -3.69, 9.63], [-5.96, -1.53, 9.62], [-11.86, -7.81, 10.08], [-13.96, -9.74, 9.96], [-3.91, -5.89, 9.96], [-15.82, -9.74, 9.96], [-13.96, -5.89, 9.97], [-2.98, -0.83, 10.11], [-2.98, -4.38, 10.11], [-4.46, -2.6, 10.71], [-1.5, -2.6, 10.72], [-5.95, -4.34, 11.3], [-5.95, -0.86, 11.29], [-12.85, -5.87, 11.39], [-16.92, -9.76, 11.4], [-5.01, -5.87, 11.4], [-12.85, -9.75, 11.39], [-14.89, -7.81, 11.62], [-2.98, -1.48, 11.78], [-2.98, -3.73, 11.78], [-4.48, -4.39, 12.36], [-1.47, -0.81, 12.36], [-13.38, -4.39, 12.36], [-4.48, -0.81, 12.36], [-5.95, -6.94, 12.52], [-5.95, -8.68, 12.52], [-5.95, -3.48, 12.92], [-5.95, -1.73, 12.92], [-13.38, -6.02, 13.08], [-16.39, -9.6, 13.08], [-4.48, -6.02, 13.08], [-13.38, -9.6, 13.08], [-14.89, -8.94, 13.65], [-14.89, -6.68, 13.65], [-2.98, -2.6, 13.81], [-5.03, -4.54, 14.04], [-0.93, -0.67, 14.04], [-12.84, -4.54, 14.04], [-5.03, -0.67, 14.04], [-5.95, -6.07, 14.14], [-11.91, -9.56, 14.14], [-13.4, -7.81, 14.74], [-16.37, -7.81, 14.74], [-14.89, -9.56, 15.34], [-14.89, -6.07, 15.34], [-3.9, -0.67, 15.44], [-13.96, -4.54, 15.44], [-2.05, -0.67, 15.44], [-3.9, -4.54, 15.44], [-11.91, -2.6, 15.67], [-5.95, -6.68, 15.83], [-5.95, -8.94, 15.83], [-13.42, -9.6, 16.4], [-4.45, -6.02, 16.4], [-16.36, -9.6, 16.4], [-13.42, -6.02, 16.4], [-2.98, -1.73, 16.57], [-2.98, -3.48, 16.57], [-14.89, -8.68, 16.96], [-14.89, -6.94, 16.96], [-4.45, -0.81, 17.13], [-13.42, -4.39, 17.13], [-1.51, -0.81, 17.13], [-4.45, -4.39, 17.13], [-5.95, -3.73, 17.7], [-5.95, -1.48, 17.7], [-5.83, -7.83, 17.86], [-13.96, -9.75, 18.07], [-3.91, -5.88, 18.09], [-15.81, -9.75, 18.09], [-13.95, -5.88, 18.07], [-2.97, -0.86, 18.2], [-2.97, -4.35, 18.17], [-4.46, -2.59, 18.78], [-13.37, -2.59, 18.82], [-5.97, -4.36, 19.37], [-5.96, -0.85, 19.38], [-12.8, -5.9, 19.49], [-16.91, -9.73, 19.54], [-5.02, -5.86, 19.51], [-12.85, -9.75, 19.48], [-14.69, -7.84, 19.56], [-2.97, -1.48, 19.88], [-2.97, -3.75, 19.79], [-4.47, -4.36, 20.4], [-1.48, -0.78, 20.48], [-13.38, -4.43, 20.37], [-4.47, -0.84, 20.48], [-11.91, -6.94, 20.63], [-5.94, -8.68, 20.68], [-5.97, -3.45, 20.94], [-5.97, -1.72, 20.98], [-13.38, -6.04, 21.19], [-16.32, -9.65, 21.26], [-4.39, -5.92, 21.21], [-13.42, -9.59, 21.18], [-14.78, -8.73, 21.72], [-14.79, -6.84, 21.66], [-2.84, -2.96, 21.83], [-5.04, -4.42, 22.05], [-0.97, -0.65, 22.16], [-12.86, -4.52, 22.0], [-5.06, -0.71, 22.18], [-5.88, -5.95, 22.27], [-11.99, -9.6, 22.14], [-4.63, -7.76, 22.31], [-12.43, -6.0, 36.58], [-12.87, -4.14, 34.1], [-11.04, -4.68, 32.89], [-12.42, -6.01, 31.64], [-12.87, -4.14, 29.19], [-12.46, -6.03, 26.73], [-11.07, -4.67, 25.63], [-12.83, -4.13, 24.26], [-13.35, -9.2, 36.58], [-13.79, -7.35, 34.1], [-11.96, -7.88, 32.89], [-13.34, -9.21, 31.64], [-13.79, -7.35, 29.19], [-13.37, -9.21, 26.67], [-11.93, -7.84, 25.51], [-13.79, -7.47, 24.03], [-8.31, -1.99, 36.58], [-8.75, -0.13, 34.1], [-6.92, -0.67, 32.89], [-8.3, -2.0, 31.64], [-8.75, -0.14, 29.19], [-8.26, -1.98, 26.69], [-6.97, -0.7, 25.45], [-8.79, -0.12, 23.98], [-15.64, -6.8, 36.58], [-4.17, -4.94, 34.1], [-14.25, -5.48, 32.89], [-15.63, -6.81, 31.64], [-4.17, -4.94, 29.19], [-15.58, -6.79, 26.73], [-14.2, -5.5, 25.38], [-4.16, -5.06, 24.16], [-16.55, -10.01, 36.58], [-5.09, -8.15, 34.1], [-15.17, -8.68, 32.89], [-16.54, -10.02, 31.64], [-5.09, -8.15, 29.19], [-16.48, -10.05, 26.79], [-15.19, -8.69, 25.51], [-5.25, -8.14, 24.66], [-11.52, -2.8, 36.58], [-11.96, -0.94, 34.1], [-10.13, -1.47, 32.89], [-11.5, -2.81, 31.64], [-11.96, -0.94, 29.19], [-11.53, -2.8, 26.76], [-10.09, -1.44, 25.52], [-11.96, -0.87, 24.38], [-6.94, -7.6, 36.58], [-7.38, -5.74, 34.1], [-5.55, -6.28, 32.89], [-6.92, -7.61, 31.64], [-7.38, -5.74, 29.19], [-6.97, -7.6, 26.79], [-5.59, -6.19, 25.6], [-7.41, -5.75, 24.21], [-1.9, -0.39, 36.58], [-8.29, -8.95, 34.1], [-6.46, -9.48, 32.89], [-1.88, -0.4, 31.64], [-8.29, -8.95, 29.19], [-1.93, -0.4, 26.77], [-6.56, -9.55, 25.65], [-8.27, -8.86, 24.05], [-2.81, -3.6, 36.58], [-3.26, -1.74, 34.1], [-13.33, -2.27, 32.89], [-2.8, -3.61, 31.64], [-3.26, -1.74, 29.19], [-2.83, -3.61, 26.7], [-13.35, -2.26, 25.53], [-3.28, -1.67, 24.36], [-10.14, -8.4, 36.58], [-10.58, -6.54, 34.1], [-8.75, -7.08, 32.89], [-10.13, -8.41, 31.64], [-10.58, -6.55, 29.19], [-10.12, -8.41, 26.72], [-8.76, -7.07, 25.57], [-10.54, -6.33, 24.35], [-5.1, -1.19, 36.58], [-11.5, -9.75, 34.1], [-9.67, -10.28, 32.89], [-5.09, -1.2, 31.64], [-11.5, -9.75, 29.19], [-5.11, -1.22, 26.73], [-9.62, -10.19, 25.48], [-11.5, -9.83, 24.38], [-6.02, -4.4, 36.58], [-6.46, -2.54, 34.1], [-4.63, -3.07, 32.89], [-6.01, -4.41, 31.64], [-6.46, -2.54, 29.19], [-5.98, -4.35, 26.68], [-4.63, -3.09, 25.41], [-6.46, -2.55, 24.0], [-9.23, -5.2, 36.58], [-9.67, -3.34, 34.1], [-7.84, -3.87, 32.89], [-9.21, -5.21, 31.64], [-9.67, -3.34, 29.19], [-9.18, -5.17, 26.77], [-7.82, -3.85, 25.47], [-9.71, -3.31, 24.37]], "largest_force_eV_per_A": 0.062}, "notes_on_the_results": {"warnings": ["Alone, the slab of MgB₇ has states deep in its gap, as a face that isn't fully reconstructed does. Its bare levels, the dipole and the work may therefore be far from a real surface's, and so may the line-up where the crystals hardly bond."]}, "run_times": ["structure search with the learned potential PET-MAD and D3 (360 atoms): 1,025 s on 16 vCPUs (AMD EPYC).", "r²SCAN+rVV10 potentials and edges of a bulk crystal in our DFT code (32 atoms): 11 s on 16 vCPUs (Intel Xeon).", "HSE06 band edges of a bulk crystal in our DFT code (32 atoms): 22 s on 16 vCPUs (Intel Xeon).", "r²SCAN+rVV10 relaxation of a slab in our DFT code, 5 runs (104 to 360 atoms): 209 to 1,876 s each on 16 vCPUs (Intel Xeon).", "r²SCAN+rVV10 single point of a slab in our DFT code, 2 runs (360 atoms): 740 to 1,416 s each on 60 vCPUs (Intel Xeon).", "r²SCAN+rVV10 single point of a slab in our DFT code, 3 runs (104 to 256 atoms): 204 to 265 s each on 16 vCPUs (AMD EPYC, Intel Xeon)."]}